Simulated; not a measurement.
{"material": "Ama2 Sr₂SnS₄(010) on Pnma Sb₂Se₃(100)", "family": "junctions of semiconductors and insulators", "design": {"substrate": "Sb2Se3", "film": "Sr2SnS4", "fit": 1}, "method": "One abrupt interface between two stoichiometric slabs in vacuum, at 0 K, with the film strained to the substrate. Indices are on the axes of each space group's standard setting. Each crystal was relaxed beforehand in r²SCAN+rVV10 in VASP. The learned potential PET-MAD ranked its faces and endings, and with D3 chose the arrangement, and but for magnetic metals and some other magnets set the film's thinning and inner displacements and each slab's far face, which DFT holds as they are. r²SCAN+rVV10 in our DFT code (PAW, 480 eV, dipole correction) relaxed up to 6 Å on each side of the interface, and the same atoms of each slab alone, for up to three pairs of endings. The values are those of the pair with the highest work of separation less the cost of its two cuts, which is the potential's less what the bare slabs gain in DFT. Band edges are those of the unstrained bulk crystals in HSE06, plus any spin–orbit shift from r²SCAN in VASP, lined up by the atoms' potentials in each slab's middle, and followed to the interface along any field there.", "check_against_measurements": {"summary": "The valence offsets were compared with published measurements on 103 pairs, whatever face was measured, and the conduction offsets on 40, many of them derived from measured gaps. They were 0.91 and 0.93 eV off (root mean square). Half of the valence offsets were within 0.38 eV, but 19 missed by over 1 eV, and the worst by 3.9 eV. Sorted afterwards, those with a face that is said to be made neutral by a partly filled plane, or with a warning of a field, did no better than predicting no change, and those with a gap of over 6 eV were about 1.2 eV off. The work and the dipole are unchecked. About a fifth of the library was added after this comparison: most of its magnets, ordered alloys and semimetals, every crystal of over 24 atoms, and those with Pr, Nd or a noble gas.", "properties": {"valence offset": {"bar": "missed, with a mean error in a change of 0.92 eV, against a bar of 0.35 and 1.76 for predicting no change", "least_change_taken_as_resolved": "0.95 eV"}, "conduction offset": {"bar": "missed, with a mean error in a change of 0.70 eV, against a bar of 0.35 and 1.42 for predicting no change", "least_change_taken_as_resolved": "0.95 eV"}}}, "warnings": ["Nothing tests how far the two crystals would react in time, or whether this interface could be grown. Other faces, endings or oxygen contents can give very different values."], "caution": "Some of these results are doubtful; see the notes after them.", "substrate": {"formula": "Sb2Se3", "space_group": "Pnma", "lattice_lengths_A": [11.993, 3.991, 11.636], "face": "(100)", "cells_in_the_ending": 1, "outer_planes_before_relaxing": "Se, SbSe at 0.9 Å, SbSe at 2.0 Å, SbSe at 3.0 Å", "on_the_relaxed_bare_face": "each element's outermost atom lies at a depth of 0.0 Å for Se and 0.9 Å for Sb", "hse06_gap_eV": 1.34, "r2scan_rvv10_gap_without_spin_orbit_coupling_eV": 1.12, "spin_orbit_coupling_included": true, "bare_ionisation_energy_eV": 5.47, "bare_electron_affinity_eV": 4.13}, "film": {"formula": "Sr2SnS4", "space_group": "Ama2", "lattice_lengths_A": [9.994, 10.327, 7.275], "face": "(010)", "cells_in_the_ending": 1, "outer_planes_before_relaxing": "Sr, S₂ at 0.7 Å, Sr at 2.0 Å, SnS₂ at 2.3 Å (the cut goes through a plane of Sr₂, and leaves it partly filled, with Sr)", "on_the_relaxed_bare_face": "each element's outermost atom lies at a depth of 0.0 Å for Sr, 0.1 Å for S and 1.7 Å for Sn", "note": "The lattice lengths are the unstrained crystal's, and the bare levels the strained film's.", "hse06_gap_eV": 3.59, "r2scan_rvv10_gap_without_spin_orbit_coupling_eV": 3.03, "spin_orbit_coupling_included": true, "bare_ionisation_energy_eV": 5.3, "bare_electron_affinity_eV": 1.72}, "fit": "2 cells of Sr₂SnS₄(010) on 3 of Sb₂Se₃(100), with [10-1] along [010], in 139.3 Å² and 232 atoms; the film is strained by −0.4% and −3.8% in the plane and +1.9% along its normal", "values": {"valence_offset_eV": -0.22, "conduction_offset_eV": 2.03, "work_of_separation_J_per_m2": 0.34, "shortest_distance_across_A": 2.99, "interface_dipole_eV": -0.39, "alignment": "straddling (type I), with the lower conduction edge in Sb₂Se₃ and the higher valence edge in Sb₂Se₃"}, "standard_errors": {}, "definitions": {"valence_offset_eV": "The film's valence edge less the substrate's.", "conduction_offset_eV": "The film's conduction edge less the substrate's.", "work_of_separation_J_per_m2": "The energy to part the interface into two relaxed slabs, with the film still strained.", "shortest_distance_across_A": "The shortest distance between an atom of the substrate and one of the film.", "interface_dipole_eV": "How far joining raises the film's levels against the substrate's, from where a common vacuum level puts them."}, "search": ["the learned potential PET-MAD, with D3's dispersion, relaxed 32 placings, and has a work of separation of 0.37 J/m² for this one", "Sb₂Se₃ ends, before relaxing and in one cell of its face, in Se, SbSe at 0.9 Å, SbSe at 2.0 Å, SbSe at 3.0 Å", "Sr₂SnS₄ ends, before relaxing and in one cell of its face, in Sr, S₂ at 0.7 Å, Sr at 2.0 Å, SnS₂ at 2.3 Å (the cut goes through a plane of Sr₂, and leaves it partly filled, with Sr)"], "other_endings": [], "bonding": "shortest distance across 2.99 Å (S–Sb, the film's atom first); contacts within 1.17 times their covalent radii and 0.7 Å of both atoms' shortest: Sr–Se 3.6 per nm² at 3.21–3.55 Å, Sr–Sb 1.4 per nm² at 3.62–3.67 Å", "structure": {"cell_A": [[-11.974, 0.0, 0.0], [-3.991, -11.636, 0.0], [0.0, 0.0, 60.48]], "symbols": "Se Sb Se Se Sb Sb Se Se Sb Se Se Sb Se Se Sb Sb Se Se Sb Se Se Sb Se Se Sb Sb Se Se Sb Se Se Sb Se Se Sb Sb Se Se Sb Se Se Sb Se Se Sb Sb Se Se Sb Se Se Sb Se Se Sb Sb Se Se Sb Se Se Sb Se Se Sb Sb Se Se Sb Se Se Sb Se Se Sb Sb Se Se Sb Se Se Sb Se Se Sb Sb Se Se Sb Se Se Sb Se Se Sb Sb Se Se Sb Se Se Sb Se Se Sb Sb Se Se Sb Se Se Sb Se Se Sb Sb Se Se Sb Se Sr S S Sr Sn S S S S Sn Sr S S Sr Sr S S Sr Sn S S S S Sn Sr S S Sr Sr S S Sr Sn S S S S Sn Sr S S Sr Sr S S Sr Sn S S S S Sn Sr S S Sr Sr S S Sr Sn S S S S Sn Sr S S Sr Sr S S Sr Sn S S S S Sn Sr S S Sr Sr S S Sr Sn S S S S Sn Sr S S Sr Sr S S Sr Sn S S S S Sn Sr S S Sr", "substrate_atoms": 120, "positions_from_the_learned_potential_A": [[-10.98, -9.42, 7.79], [-8.99, -11.11, 8.66], [-8.99, -6.36, 8.61], [-10.98, -1.55, 9.79], [-10.98, -7.59, 9.85], [-8.99, -3.76, 10.77], [-8.98, -10.14, 11.04], [-10.98, -5.22, 11.87], [-10.98, -0.42, 12.12], [-8.98, -2.25, 12.94], [-10.98, -8.07, 13.9], [-8.98, -6.26, 14.67], [-8.98, -11.0, 14.89], [-10.98, -4.33, 15.78], [-10.98, -9.64, 16.06], [-8.98, -2.0, 16.78], [-8.98, -7.3, 17.06], [-10.98, -0.63, 17.95], [-10.98, -5.38, 18.16], [-8.98, -3.57, 18.94], [-10.98, -9.39, 19.89], [-8.98, -11.2, 20.67], [-8.98, -6.45, 20.88], [-10.98, -1.49, 21.77], [-10.98, -7.81, 22.05], [-8.98, -3.82, 22.77], [-8.98, -10.15, 23.05], [-10.98, -5.18, 23.94], [-10.98, -0.44, 24.15], [-8.98, -2.25, 24.93], [-11.03, -7.97, 25.94], [-9.04, -6.13, 26.77], [-9.03, -11.01, 26.93], [-11.09, -4.33, 27.89], [-10.98, -9.61, 28.04], [-9.02, -1.58, 28.39], [-9.04, -7.23, 29.14], [-10.85, -0.54, 29.94], [-11.06, -5.32, 30.29], [-9.06, -3.58, 30.85], [-6.99, -9.42, 7.79], [-5.0, -11.11, 8.66], [-5.0, -6.36, 8.61], [-6.99, -1.55, 9.79], [-6.99, -7.59, 9.85], [-4.99, -3.76, 10.77], [-4.99, -10.14, 11.04], [-6.99, -5.22, 11.87], [-6.99, -0.42, 12.12], [-4.99, -2.25, 12.94], [-6.99, -8.07, 13.9], [-4.99, -6.26, 14.67], [-4.99, -11.0, 14.89], [-6.99, -4.33, 15.78], [-6.99, -9.64, 16.06], [-4.99, -2.0, 16.78], [-4.99, -7.3, 17.06], [-6.99, -0.63, 17.95], [-6.99, -5.38, 18.16], [-4.99, -3.57, 18.94], [-6.99, -9.39, 19.89], [-4.99, -11.2, 20.67], [-4.99, -6.45, 20.88], [-6.99, -1.49, 21.77], [-6.99, -7.81, 22.05], [-4.99, -3.82, 22.77], [-4.99, -10.15, 23.05], [-6.99, -5.18, 23.94], [-6.99, -0.44, 24.15], [-4.99, -2.25, 24.93], [-7.06, -7.97, 25.97], [-5.1, -6.14, 26.81], [-5.07, -10.95, 26.96], [-6.98, -4.3, 27.8], [-7.03, -9.58, 28.09], [-4.97, -1.9, 29.04], [-5.0, -7.47, 29.11], [-7.17, -0.52, 29.93], [-7.22, -5.33, 30.23], [-5.07, -3.53, 31.17], [-14.97, -9.42, 7.79], [-12.98, -11.11, 8.66], [-12.98, -6.36, 8.61], [-2.99, -1.55, 9.79], [-3.0, -7.59, 9.85], [-12.98, -3.76, 10.77], [-12.97, -10.14, 11.04], [-3.0, -5.22, 11.87], [-3.0, -0.42, 12.12], [-1.0, -2.25, 12.94], [-2.99, -8.07, 13.9], [-12.97, -6.26, 14.67], [-12.97, -11.0, 14.89], [-2.99, -4.33, 15.78], [-14.97, -9.64, 16.06], [-1.0, -2.0, 16.78], [-12.97, -7.3, 17.06], [-2.99, -0.63, 17.95], [-2.99, -5.38, 18.16], [-12.97, -3.57, 18.94], [-14.97, -9.39, 19.89], [-12.97, -11.2, 20.67], [-12.97, -6.45, 20.88], [-2.99, -1.49, 21.77], [-2.99, -7.81, 22.05], [-12.97, -3.82, 22.77], [-12.97, -10.15, 23.05], [-2.99, -5.18, 23.94], [-2.99, -0.44, 24.15], [-1.0, -2.25, 24.93], [-3.03, -8.0, 25.87], [-13.02, -6.16, 26.73], [-12.95, -10.93, 26.8], [-3.07, -4.13, 27.77], [-15.09, -9.44, 28.04], [-1.06, -1.84, 28.95], [-13.08, -7.24, 29.11], [-3.02, -0.54, 30.23], [-2.89, -5.19, 30.16], [-13.02, -3.48, 31.08], [-12.9, -3.9, 52.69], [-3.77, -4.07, 52.57], [-10.19, -3.04, 52.62], [-8.71, -5.07, 51.15], [-4.68, -2.61, 50.94], [-4.13, -0.24, 50.94], [-7.06, -2.62, 50.87], [-9.13, -7.93, 50.47], [-6.03, -5.83, 50.12], [-10.72, -2.23, 50.4], [-11.07, -11.53, 50.0], [-3.99, -3.32, 48.73], [-9.88, -3.73, 48.71], [-2.95, -0.73, 48.03], [-6.81, -3.76, 47.95], [-5.9, -0.89, 47.37], [-8.17, -6.23, 47.25], [-10.79, -2.51, 46.0], [-10.79, -11.14, 45.66], [-2.03, -3.06, 45.64], [-5.19, -5.33, 45.63], [-11.18, -5.33, 45.13], [-8.01, -3.06, 45.11], [-8.8, -5.32, 45.09], [-4.8, -2.51, 44.76], [-6.17, -0.41, 43.5], [-7.89, -6.71, 43.39], [-12.92, -3.71, 42.75], [-4.94, -6.62, 42.75], [-3.9, -3.8, 42.11], [-10.16, -3.32, 41.99], [-8.79, -5.42, 40.73], [-4.81, -2.41, 40.4], [-4.02, -0.15, 40.38], [-7.19, -2.42, 40.37], [-9.18, -8.24, 39.86], [-6.02, -5.97, 39.85], [-10.79, -2.41, 39.83], [-10.78, -11.23, 39.5], [-4.18, -3.32, 38.24], [-9.89, -3.8, 38.12], [-2.86, -0.86, 37.49], [-6.94, -3.6, 37.44], [-5.88, -0.83, 36.83], [-8.0, -6.18, 36.71], [-11.05, -2.74, 35.48], [-10.74, -10.93, 35.21], [-2.08, -2.92, 35.25], [-5.14, -5.09, 34.94], [-11.06, -5.46, 34.51], [-8.09, -3.05, 34.6], [-8.67, -5.4, 34.51], [-4.75, -2.18, 34.12], [-10.17, -11.57, 32.98], [-7.83, -6.92, 32.86], [-4.93, -6.86, 32.61], [-8.91, -9.72, 52.69], [-11.75, -9.89, 52.57], [-6.2, -8.86, 52.62], [-4.72, -10.88, 51.15], [-12.66, -8.43, 50.94], [-12.12, -6.06, 50.94], [-3.07, -8.43, 50.87], [-1.14, -2.11, 50.47], [-10.02, -0.01, 50.12], [-6.73, -8.05, 50.4], [-3.08, -5.71, 50.0], [-11.97, -9.14, 48.73], [-5.89, -9.55, 48.71], [-10.94, -6.54, 48.03], [-14.79, -9.58, 47.95], [-13.88, -6.71, 47.37], [-0.19, -0.41, 47.25], [-6.79, -8.33, 46.0], [-2.81, -5.32, 45.66], [-10.01, -8.88, 45.64], [-13.17, -11.14, 45.63], [-7.19, -11.15, 45.13], [-4.02, -8.88, 45.11], [-4.81, -11.14, 45.09], [-12.78, -8.32, 44.76], [-2.18, -6.23, 43.5], [-11.88, -0.89, 43.39], [-8.93, -9.53, 42.75], [-8.93, -0.8, 42.75], [-11.88, -9.62, 42.11], [-6.17, -9.14, 41.99], [-4.8, -11.24, 40.73], [-12.79, -8.23, 40.4], [-12.0, -5.97, 40.38], [-3.2, -8.23, 40.37], [-1.2, -2.42, 39.86], [-10.01, -0.15, 39.85], [-6.8, -8.23, 39.83], [-2.8, -5.41, 39.5], [-12.16, -9.14, 38.24], [-5.9, -9.62, 38.12], [-10.8, -6.65, 37.54], [-14.92, -9.45, 37.44], [-13.85, -6.63, 36.77], [-12.01, -0.41, 36.83], [-7.04, -8.57, 35.49], [-2.77, -5.16, 35.09], [-9.99, -8.7, 35.48], [-13.13, -10.83, 35.08], [-7.1, -11.31, 34.64], [-4.16, -8.92, 34.56], [-4.71, -11.29, 34.63], [-12.61, -8.03, 34.36], [-2.16, -6.11, 32.89], [-11.74, -1.1, 33.05], [-8.87, -0.93, 32.64]], "relaxed_positions_A": [[-10.98, -9.42, 7.79], [-8.99, -11.11, 8.66], [-8.99, -6.36, 8.61], [-10.98, -1.55, 9.79], [-10.98, -7.59, 9.85], [-8.99, -3.76, 10.77], [-8.98, -10.14, 11.04], [-10.98, -5.22, 11.87], [-10.98, -0.42, 12.12], [-8.98, -2.25, 12.94], [-10.98, -8.07, 13.9], [-8.98, -6.26, 14.67], [-8.98, -11.0, 14.89], [-10.98, -4.33, 15.78], [-10.98, -9.64, 16.06], [-8.98, -2.0, 16.78], [-8.98, -7.3, 17.06], [-10.98, -0.63, 17.95], [-10.98, -5.38, 18.16], [-8.98, -3.57, 18.94], [-10.98, -9.39, 19.89], [-8.98, -11.2, 20.67], [-8.98, -6.45, 20.88], [-10.98, -1.49, 21.77], [-10.98, -7.81, 22.05], [-8.98, -3.82, 22.77], [-8.98, -10.15, 23.05], [-10.98, -5.18, 23.94], [-10.98, -0.44, 24.15], [-8.98, -2.25, 24.93], [-11.02, -7.98, 25.93], [-9.03, -6.14, 26.76], [-9.03, -11.01, 26.91], [-11.08, -4.34, 27.87], [-10.99, -9.61, 28.02], [-9.02, -1.63, 28.43], [-9.04, -7.22, 29.14], [-10.87, -0.53, 29.93], [-11.08, -5.29, 30.29], [-9.06, -3.56, 30.81], [-6.99, -9.42, 7.79], [-5.0, -11.11, 8.66], [-5.0, -6.36, 8.61], [-6.99, -1.55, 9.79], [-6.99, -7.59, 9.85], [-4.99, -3.76, 10.77], [-4.99, -10.14, 11.04], [-6.99, -5.22, 11.87], [-6.99, -0.42, 12.12], [-4.99, -2.25, 12.94], [-6.99, -8.07, 13.9], [-4.99, -6.26, 14.67], [-4.99, -11.0, 14.89], [-6.99, -4.33, 15.78], [-6.99, -9.64, 16.06], [-4.99, -2.0, 16.78], [-4.99, -7.3, 17.06], [-6.99, -0.63, 17.95], [-6.99, -5.38, 18.16], [-4.99, -3.57, 18.94], [-6.99, -9.39, 19.89], [-4.99, -11.2, 20.67], [-4.99, -6.45, 20.88], [-6.99, -1.49, 21.77], [-6.99, -7.81, 22.05], [-4.99, -3.82, 22.77], [-4.99, -10.15, 23.05], [-6.99, -5.18, 23.94], [-6.99, -0.44, 24.15], [-4.99, -2.25, 24.93], [-7.06, -7.98, 25.95], [-5.09, -6.15, 26.8], [-5.07, -10.95, 26.92], [-6.98, -4.31, 27.77], [-7.04, -9.6, 28.07], [-4.96, -1.9, 29.01], [-5.0, -7.46, 29.09], [-7.16, -0.53, 29.92], [-7.21, -5.33, 30.21], [-5.04, -3.51, 31.15], [-14.97, -9.42, 7.79], [-12.98, -11.11, 8.66], [-12.98, -6.36, 8.61], [-2.99, -1.55, 9.79], [-3.0, -7.59, 9.85], [-12.98, -3.76, 10.77], [-12.97, -10.14, 11.04], [-3.0, -5.22, 11.87], [-3.0, -0.42, 12.12], [-1.0, -2.25, 12.94], [-2.99, -8.07, 13.9], [-12.97, -6.26, 14.67], [-12.97, -11.0, 14.89], [-2.99, -4.33, 15.78], [-14.97, -9.64, 16.06], [-1.0, -2.0, 16.78], [-12.97, -7.3, 17.06], [-2.99, -0.63, 17.95], [-2.99, -5.38, 18.16], [-12.97, -3.57, 18.94], [-14.97, -9.39, 19.89], [-12.97, -11.2, 20.67], [-12.97, -6.45, 20.88], [-2.99, -1.49, 21.77], [-2.99, -7.81, 22.05], [-12.97, -3.82, 22.77], [-12.97, -10.15, 23.05], [-2.99, -5.18, 23.94], [-2.99, -0.44, 24.15], [-1.0, -2.25, 24.93], [-3.02, -8.02, 25.86], [-13.01, -6.18, 26.72], [-12.95, -10.94, 26.8], [-3.06, -4.12, 27.75], [-15.08, -9.45, 28.01], [-1.05, -1.83, 28.93], [-13.07, -7.25, 29.09], [-3.0, -0.54, 30.2], [-2.9, -5.14, 30.16], [-13.01, -3.45, 31.07], [-12.91, -3.89, 52.7], [-3.77, -4.06, 52.58], [-10.19, -3.03, 52.64], [-8.71, -5.05, 51.17], [-4.68, -2.6, 50.96], [-4.13, -0.22, 50.96], [-7.06, -2.6, 50.88], [-9.13, -7.91, 50.48], [-6.04, -5.82, 50.13], [-10.73, -2.22, 50.41], [-11.07, -11.51, 50.01], [-3.99, -3.31, 48.75], [-9.88, -3.72, 48.72], [-2.96, -0.71, 48.04], [-6.81, -3.75, 47.97], [-5.9, -0.88, 47.38], [-8.17, -6.22, 47.26], [-10.79, -2.5, 46.01], [-10.8, -11.13, 45.68], [-2.03, -3.05, 45.65], [-5.19, -5.31, 45.64], [-11.18, -5.31, 45.14], [-8.02, -3.05, 45.13], [-8.8, -5.31, 45.1], [-4.8, -2.49, 44.77], [-6.18, -0.4, 43.52], [-7.89, -6.7, 43.4], [-12.93, -3.7, 42.76], [-4.94, -6.61, 42.76], [-3.9, -3.79, 42.12], [-10.17, -3.31, 42.0], [-8.79, -5.41, 40.75], [-4.81, -2.4, 40.41], [-4.02, -0.14, 40.39], [-7.19, -2.4, 40.38], [-9.19, -8.22, 39.88], [-6.02, -5.95, 39.86], [-10.8, -2.4, 39.84], [-10.79, -11.22, 39.51], [-4.18, -3.31, 38.26], [-9.89, -3.79, 38.14], [-2.87, -0.84, 37.52], [-6.95, -3.6, 37.47], [-5.89, -0.82, 36.83], [-8.01, -6.18, 36.69], [-11.04, -2.74, 35.48], [-10.72, -10.92, 35.2], [-2.07, -2.93, 35.24], [-5.14, -5.1, 34.91], [-11.05, -5.45, 34.44], [-8.07, -3.06, 34.59], [-8.67, -5.4, 34.5], [-4.76, -2.18, 34.16], [-10.15, -11.57, 32.97], [-7.82, -6.89, 32.82], [-4.91, -6.9, 32.6], [-8.91, -9.7, 52.7], [-11.76, -9.88, 52.58], [-6.2, -8.84, 52.64], [-4.72, -10.87, 51.17], [-12.66, -8.42, 50.96], [-12.12, -6.04, 50.96], [-3.07, -8.42, 50.88], [-1.15, -2.1, 50.48], [-10.03, 0.0, 50.13], [-6.74, -8.04, 50.41], [-3.08, -5.7, 50.01], [-11.98, -9.13, 48.75], [-5.89, -9.53, 48.72], [-10.94, -6.53, 48.04], [-14.79, -9.57, 47.97], [-13.88, -6.7, 47.38], [-0.19, -0.4, 47.26], [-6.8, -8.31, 46.01], [-2.81, -5.31, 45.68], [-10.01, -8.86, 45.65], [-13.18, -11.13, 45.64], [-7.19, -11.13, 45.14], [-4.03, -8.86, 45.13], [-4.81, -11.13, 45.1], [-12.78, -8.31, 44.77], [-2.18, -6.22, 43.52], [-11.88, -0.88, 43.4], [-8.94, -9.52, 42.76], [-8.93, -0.79, 42.76], [-11.89, -9.6, 42.12], [-6.18, -9.13, 42.0], [-4.8, -11.22, 40.75], [-12.79, -8.22, 40.41], [-12.01, -5.96, 40.39], [-3.2, -8.22, 40.38], [-1.2, -2.41, 39.88], [-10.01, -0.14, 39.86], [-6.81, -8.22, 39.84], [-2.8, -5.4, 39.51], [-12.16, -9.13, 38.26], [-5.9, -9.61, 38.14], [-10.81, -6.64, 37.55], [-14.92, -9.47, 37.47], [-13.85, -6.63, 36.77], [-12.02, -0.43, 36.84], [-7.03, -8.56, 35.49], [-2.77, -5.16, 35.08], [-9.98, -8.69, 35.48], [-13.12, -10.84, 35.08], [-7.1, -11.31, 34.64], [-4.15, -8.93, 34.57], [-4.72, -11.3, 34.64], [-12.62, -8.04, 34.38], [-2.16, -6.12, 32.88], [-11.72, -1.09, 33.04], [-8.85, -0.94, 32.65]], "largest_force_eV_per_A": 0.038}, "notes_on_the_results": {"warnings": ["Sr₂SnS₄'s bare levels, and so the dipole, are those of its partly filled plane, and may be far from a real surface's. So may the line-up, where the crystals hardly bond."]}, "run_times": ["structure search with the learned potential PET-MAD and D3 (232 atoms): 313 s on 16 vCPUs (Intel Xeon).", "r²SCAN+rVV10 potentials and edges of a bulk crystal in our DFT code, 2 runs (14 to 20 atoms): 10 to 27 s each on 16 vCPUs (AMD EPYC).", "HSE06 band edges of a bulk crystal in our DFT code, 2 runs (14 to 20 atoms): 14 to 43 s each on 16 vCPUs (AMD EPYC).", "r²SCAN+rVV10 relaxation of a slab in our DFT code, 3 runs (112 to 232 atoms): 154 to 1,331 s each on 16 vCPUs (AMD EPYC, Intel Xeon).", "r²SCAN+rVV10 single point of a slab in our DFT code, 3 runs (112 to 232 atoms): 55 to 508 s each on 16 vCPUs (AMD EPYC)."]}